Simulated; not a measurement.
{"property": "local vibrational modes of a defect", "host": "bixbyite Y₂O₃", "formula": "Y2O3", "defect": "Si on a site of Y paired with a vacancy of O", "symbol": "Si_Y–v_O", "charge": "-3", "space_group_of_the_host": "Ia-3", "series": ["Local modes of Si on a site of Y paired with another defect, in bixbyite Y₂O₃", "Local modes of Si_Y–v_O in bixbyite Y₂O₃, by charge", "Local modes of Si_Y–v_O(-3) across hosts"], "method": "Every value is calculated by DFT, and not measured, in the plane-wave PAW program VASP 6.6.1, and is in the meta-GGA r²SCAN unless it's under another method's name. The cell has 80 sites, on the lattice of r²SCAN in our DFT code, with one mean-value k-point, a cutoff of 500 eV and the PAW files O_GW_new, Si and Y_sv. Its charge has a uniform background, and its forces no correction for that. Each run began with a rough one in PBEsol, from neutral atoms, whose mismatch in charge can set off a BRMIX warning there. The form and spin that it starts from were the lowest at this charge in HSE06, in a search of many sites, shapes and spins in our DFT code, on an earlier build, in which this charge is stable for some Fermi levels. That leaves out states whose carrier spreads into the host's bands. Such a search misses a lower form in about 4% of cases. r²SCAN relaxed that start, and moved the light atom (Si#1) by ±0.02 Å along three axes. The other force constants began as the perfect supercell's in r²SCAN, with guessed springs for new bonds. Those that a local mode needs were then calculated, by further moves along it, until at least 95% of it lay along calculated moves. That analysis is by our own code. To compare methods, the screened hybrid HSE06 and the GGAs PBEsol and RPBE were each set to relax the defect in that cell, and to move it there along the highest of those modes, up to three (only the highest of a degenerate set), allowing for a small change in their shape. All keep that one lattice. Each method's own would change its values. There is no dispersion term, spin–orbit coupling, temperature or zero-point expansion of the lattice.", "lab_check": "For modes of heavier atoms, r²SCAN passed a check against 45 measured lines in semiconductors, with none in an oxide. It found no mode for one. Its harmonic values of the rest were 2.0% off on average and 9% at worst, and its changes between defects in one host were 8% off, with the right sign in 269 of the 270 that were over 3%. HSE06 was about 2% off, and PBEsol and RPBE 3 to 4% too low. Over both H and heavier atoms, 45 isotope shifts were 4.6% off. Most of the measured lines were read in abstracts, reviews and tables, and no mode in a gap of the host's bands was among them.", "known_error": "In 95 defects in oxides, nitrides and other crystals with wide gaps, a cell of about twice this size changed local modes by 0.5% on average and 2.6% at most, but for one that relaxed otherwise. A 2×2×2 k-mesh changed those of about 120 defects by 0.2% on average and 3% at most. Harder PAW files at 950 eV changed 115 defects' modes by 0.5% on average and 7% at most. Moving every atom changed three defects' by at most 0.2%. A mode near a band's edge can count as local in one cell and not in another, and one can be missed if it's weakly localised, above all in a gap, or if it lies mostly on a displaced neighbour. Under 1,000 cm⁻¹ HSE06's values, which come from its forces, are now and then rough. ", "definitions": "A local mode here lies outside the perfect crystal's phonon bands (over 1% above their top, or in a gap and 2.5% clear of them), and has at least 30% of its kinetic energy on the light atoms and their neighbours. The defect's other atoms may have modes of their own, which are given apart, and only where they were calculated and lie over 2% above the bands. The point group is that of the atoms within about 3 Å of the defect, to 0.05 Å. Modes that it makes degenerate are given as one, at their mean, since the cell's shape and its k-points can split them, and can lower the point group too. Wavenumbers are harmonic unless they're called anharmonic, and are for each element's commonest isotope. Whether a mode shows in infrared absorption or Raman scattering isn't calculated. A light atom's force constants and own wavenumbers are with every other atom held, along its three principal axes, and aren't lines of a spectrum. Its quartiles are those of the wavenumbers among which its kinetic energy along that axis is shared once all atoms move. Inside the host's bands these are rough, since they rest mostly on the perfect crystal's force constants, and are no sharp lines. A small v is a vacancy.", "structure_in_r²SCAN": {"shape": "One Si lies between the sites, with 1 O at 1.77 Å and 4 Y at 2.83 to 3.00 Å. A 6-fold site of Y is empty, 1.68 Å from the Si. A 4-fold site of O is empty, 1.34 Å from the Si. The two empty sites are 2.25 Å apart.", "point_group": "C1", "atoms_Å": {"Si#1": "0.000 0.000 0.000", "O#2": "-0.260 1.149 -1.322", "Y#3": "1.368 0.293 2.455", "Y#4": "1.375 -2.513 0.050", "Y#5": "1.270 -0.003 -2.685", "Y#6": "1.274 2.688 -0.421"}, "largest_force_left_eV/Å": 0.005}, "electrons_in_r²SCAN": {"net_spin_μB": 0, "least_gap_within_one_spin_at_the_k_point_eV": 1.25, "energies_of_other_net_spins_above_it_unrelaxed_eV": {"2 μB": 0.8}}, "top_of_the_host's_phonon_bands_in_r²SCAN": "619 cm⁻¹, from the force constants of a perfect cell of 160 sites. Those lack the long-range field of the longest longitudinal optical waves, which may lie higher, or in a gap. Without that field a gap among the optical bands can also close, and a mode in it then isn't listed.", "local_modes": [{"r²SCAN_wavenumber_cm⁻¹": 714, "degeneracy": 1, "lies": "15% above the host's phonon bands", "motion": "It mainly stretches O#2–Si#1.", "shares_of_its_kinetic_energy": {"O#2": 0.68, "Si#1": 0.19}, "moves_for_a_longest_of_1": {"Si#1": "0.09 -0.25 0.30", "O#2": "-0.34 0.62 -0.70"}, "changes_of_bonds_with_those_moves": {"Si#1–O#2": 1.38, "Si#1–Y#3": -0.29, "Si#1–Y#4": -0.29, "Si#1–Y#5": 0.23, "Si#1–Y#6": 0.23}, "isotopes_in_r²SCAN": [{"change": "³⁰Si in place of ²⁸Si at Si#1", "wavenumber_cm⁻¹": 710, "shift_cm⁻¹": -4.5}, {"change": "¹⁸O in place of ¹⁶O at O#2", "wavenumber_cm⁻¹": 687, "shift_cm⁻¹": -27.2}], "by_method_cm⁻¹": {"r²SCAN": 714, "HSE06": 721, "PBEsol": 693, "RPBE": 704}, "methods'_range_as_%_of_their_mean": 3.9}], "light_atoms_in_r²SCAN": [{"atom": "Si#1", "neighbours_Å": {"O#2": 1.771, "Y#3": 2.826, "Y#4": 2.865, "Y#5": 2.97, "Y#6": 3.004}, "principal_axes": [{"axis": "-0.27 0.63 -0.73", "force_constant_eV/Å²": 19.7, "own_wavenumber_cm⁻¹": 438, "quartiles_cm⁻¹": [300, 320, 540]}, {"axis": "0.96 0.20 -0.18", "force_constant_eV/Å²": 5.43, "own_wavenumber_cm⁻¹": 230, "quartiles_cm⁻¹": [190, 220, 240]}, {"axis": "-0.03 0.76 0.65", "force_constant_eV/Å²": 4.16, "own_wavenumber_cm⁻¹": 201, "quartiles_cm⁻¹": [160, 160, 190]}]}], "bonds_by_method_Å": {"Si#1–O#2": {"r²SCAN": 1.771, "HSE06": 1.769, "PBEsol": 1.781, "RPBE": 1.781}}, "host_crystal": {"primitive_cell_Å": ["5.3045 5.3045 5.3045", "5.3045 -5.3045 -5.3045", "-5.3045 5.3045 -5.3045"], "supercell_matrices": {"80 sites": [[1, 0, 1], [0, 1, 1], [-1, -1, 0]]}}, "run_times": ["r²SCAN relaxation, force constants and local modes, in VASP, in the small cell (79 atoms): 1,384 s on 16 vCPUs (AMD EPYC).", "HSE06 relaxation and displacements, in VASP, in the small cell (79 atoms): 1,790 s on 32 vCPUs (AMD EPYC).", "PBEsol relaxation and displacements, in VASP, in the small cell (79 atoms): 569 s on 16 vCPUs (Intel Xeon).", "RPBE relaxation and displacements, in VASP, in the small cell (79 atoms): 681 s on 16 vCPUs (AMD EPYC).", "r²SCAN single point at another spin, in VASP, in the small cell (79 atoms): 319 s on 16 vCPUs (AMD EPYC)."]}